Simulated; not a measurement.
{"material": "amorphous Si₆₇Ta₁₇Y₁₀Al₆ oxide", "family": "silicate, aluminate and oxynitride glasses", "design": {"Al": 6, "Mg": 0, "Sr": 0, "La": 0, "Y": 10, "Sc": 0, "Ta": 17, "Ti": 0, "nitrogen": 0}, "nominal_atomic_percent": {"Si": 22.3, "Ta": 5.66, "Y": 3.33, "Al": 2.0, "O": 66.72}, "method": "One small cell of this glass, which a learned potential quenched from the melt. r²SCAN in the DFT code relaxed the atoms without spin, in a cell whose volume the potential had set, and HSE06 was run on the result. A gap lies between a cell's highest filled and lowest empty levels at Γ, so tail and defect states count. The formation energy is from the elements' crystals and O₂ and N₂ molecules, with no correction. The quench is many orders of magnitude faster than any real melt's, and the glass has no hydrogen or pores, so a deposited film may be denser or lighter. This composition may crystallise or unmix when it is really melted.", "check_against_measurements": "None of these values has been checked against measurements.", "atoms_in_the_cell": {"Al": 1, "O": 52, "Si": 18, "Ta": 4, "Y": 3}, "shows_crystalline_order": false, "formation_energy_ev_per_atom": -2.985, "r2scan_gap_ev": 4.319, "hse06_gap_ev": 5.449, "relaxation": {"converged": true, "steps": 7, "energy_change_ev": -0.159, "largest_force_left_ev_per_angstrom": 0.029}, "structure_from_the_learned_potential": {"cubic_cell_side_angstrom": 10.562, "positions_angstrom": {"Al": [[10.191, 0.517, 6.859]], "O": [[3.995, 2.309, 9.64], [6.551, 1.634, 5.49], [9.13, 1.626, 6.018], [3.198, 6.765, 0.893], [0.023, 7.528, 0.356], [0.82, 3.09, 4.135], [10.221, 4.746, 1.099], [3.719, 3.414, 4.495], [4.721, 5.852, 4.735], [6.27, 0.626, 0.001], [4.259, 4.946, 2.361], [9.014, 4.228, 7.233], [3.125, 2.007, 1.61], [2.781, 9.026, 2.129], [3.632, 0.367, 5.241], [7.726, 4.126, 0.153], [3.545, 9.012, 10.039], [7.196, 5.873, 8.81], [7.428, 6.086, 4.847], [10.424, 0.04, 0.37], [8.407, 3.605, 4.66], [2.121, 5.401, 3.891], [6.315, 4.248, 6.248], [5.263, 8.488, 1.295], [9.713, 6.773, 6.532], [8.979, 2.571, 1.984], [1.08, 0.287, 3.217], [5.175, 5.081, 10.401], [7.632, 8.167, 7.33], [8.064, 5.024, 2.513], [1.645, 10.341, 9.07], [1.752, 7.644, 8.866], [7.908, 8.942, 0.622], [2.712, 4.285, 0.332], [6.969, 2.409, 8.199], [3.004, 9.221, 7.212], [2.05, 8.931, 4.719], [8.959, 10.277, 2.798], [1.269, 0.536, 6.186], [0.041, 5.744, 8.75], [6.058, 9.265, 5.133], [10.084, 1.09, 8.491], [0.337, 8.333, 2.685], [9.783, 8.306, 8.662], [1.379, 2.122, 10.151], [0.818, 4.813, 6.262], [5.631, 6.709, 6.934], [9.694, 9.491, 6.345], [10.118, 5.489, 4.019], [6.998, 6.616, 0.739], [5.279, 0.169, 7.784], [6.026, 8.115, 9.358]], "Si": [[8.812, 4.04, 1.399], [10.157, 5.362, 7.227], [2.399, 10.002, 5.909], [3.694, 8.37, 0.955], [6.036, 5.739, 5.682], [1.559, 9.307, 3.206], [8.458, 5.099, 4.054], [6.539, 8.123, 0.352], [2.529, 9.054, 8.777], [3.76, 4.882, 3.913], [6.596, 7.235, 8.109], [0.564, 0.82, 9.657], [0.244, 7.26, 9.33], [3.916, 5.257, 0.828], [6.799, 5.361, 10.307], [9.215, 8.208, 7.134], [0.832, 4.615, 4.658], [2.803, 2.621, 0.177]], "Ta": [[5.485, 0.165, 5.874], [7.747, 2.972, 6.501], [5.638, 1.438, 9.16], [9.564, 9.327, 1.413]], "Y": [[2.637, 1.818, 3.645], [9.589, 1.628, 3.737], [0.853, 6.179, 1.908]]}}, "structure_relaxed_by_dft": {"cubic_cell_side_angstrom": 10.562, "positions_angstrom": {"Al": [[10.219, 0.554, 6.861]], "O": [[4.024, 2.282, 9.763], [6.565, 1.631, 5.512], [9.162, 1.655, 6.006], [3.213, 6.771, 0.891], [0.031, 7.486, 0.345], [0.782, 3.083, 4.13], [10.203, 4.71, 1.058], [3.719, 3.424, 4.525], [4.714, 5.876, 4.721], [6.364, 0.617, 10.499], [4.265, 4.948, 2.371], [9.002, 4.261, 7.21], [3.063, 2.056, 1.698], [2.773, 9.016, 2.142], [3.65, 0.283, 5.199], [7.696, 4.111, 0.132], [3.531, 9.032, 10.051], [7.17, 5.874, 8.805], [7.421, 6.082, 4.81], [10.439, 0.028, 0.375], [8.404, 3.588, 4.633], [2.106, 5.379, 3.863], [6.327, 4.264, 6.226], [5.268, 8.509, 1.289], [9.718, 6.8, 6.535], [8.966, 2.55, 1.943], [1.056, 0.263, 3.229], [5.173, 5.06, 10.409], [7.645, 8.183, 7.353], [8.047, 5.01, 2.479], [1.634, 10.346, 9.053], [1.76, 7.638, 8.868], [7.922, 8.937, 0.598], [2.698, 4.298, 0.357], [7.016, 2.437, 8.211], [3.006, 9.219, 7.219], [2.005, 8.884, 4.729], [8.946, 10.256, 2.766], [1.3, 0.533, 6.174], [0.043, 5.743, 8.734], [6.191, 9.317, 5.274], [10.089, 1.11, 8.504], [0.321, 8.325, 2.665], [9.811, 8.313, 8.659], [1.38, 2.122, 10.185], [0.806, 4.822, 6.239], [5.644, 6.728, 6.904], [9.705, 9.523, 6.359], [10.101, 5.474, 3.972], [6.986, 6.63, 0.726], [5.32, 0.165, 7.834], [6.019, 8.108, 9.351]], "Si": [[8.781, 4.018, 1.371], [10.158, 5.381, 7.211], [2.4, 9.966, 5.896], [3.691, 8.38, 0.962], [6.033, 5.75, 5.658], [1.533, 9.293, 3.217], [8.434, 5.077, 4.02], [6.54, 8.138, 0.341], [2.518, 9.057, 8.78], [3.753, 4.873, 3.914], [6.601, 7.236, 8.099], [0.566, 0.827, 9.666], [0.251, 7.25, 9.319], [3.918, 5.256, 0.834], [6.787, 5.369, 10.301], [9.228, 8.238, 7.136], [0.811, 4.614, 4.639], [2.794, 2.625, 0.24]], "Ta": [[5.485, 0.187, 5.925], [7.746, 2.972, 6.501], [5.669, 1.472, 9.173], [9.576, 9.316, 1.399]], "Y": [[2.607, 1.819, 3.725], [9.54, 1.631, 3.725], [0.826, 6.131, 1.876]]}}, "run_times": ["a learned potential's quench at 7 K/ps in LAMMPS, 4 melts to a run, 4 runs (399 to 400 atoms): 3,633 to 3,840 s each on 4 vCPUs (AMD EPYC).", "a learned potential's quench of 6 small cells in LAMMPS (78 atoms): 225 s on 4 vCPUs (AMD EPYC).", "r²SCAN relaxation, 6 runs (78 to 81 atoms): 35 to 123 s each on 16 vCPUs (Intel Xeon).", "r²SCAN single point, 6 runs (78 to 81 atoms): 11 to 20 s each on 16 vCPUs (AMD EPYC, Intel Xeon).", "HSE06 single point, 6 runs (78 to 81 atoms): 27 to 43 s each on 16 vCPUs (Intel Xeon)."]}